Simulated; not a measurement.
{"formula": "RbCaCl3", "space_group": "I4/mcm", "property": "orbital make-up of the electronic states", "method": {"name": "r²SCAN+rVV10, with Löwdin's projections of the states", "program": "our DFT code", "known_error": "In our tests on 61 crystals, our DFT code and VASP agreed within 0.05 eV on a centre and 1 point on a share nine times in ten, but another choice of orbitals often changes a share by 10 to 60% of itself, and typically moves a centre by 0.1 eV, or by 0.3 for an early metal's d and 0.7 for a metal's p."}, "notes": ["Our DFT code projects the states on free atoms' orbitals, made orthogonal by Löwdin's method, and our own script averages over energy, so counts and shares are approximate.", "A shell's centre is the mean energy of the middle 80% of its filled states, over all its element's atoms, and its marks are the means around their 10% and 90% points. Its count includes its share of the bonds, so a formally empty shell has one too.", "Energies are from the valence-band top, and states are counted down to −17 eV. A shell may have gaps between its marks, so its centre is a mean and needn't be a level. Weight in a distant band can pull a mark far out, and the centre too.", "The shares of the highest filled and the lowest empty state are means over any states that are degenerate with them. Those within 0.3 eV can differ, since a flatter band nearby can outweigh that state.", "The empty d shell of Ca is projected on for the shares, and not for the counts.", "The d shell of Ca is wide enough to take in part of the neighbours' states, so its weight in the filled states can be too high.", "These states are calculated without spin–orbit coupling, which would split Rb 4p.", "The remaining notes are on the crystal's structure and ground state.", "The gap of a halide in r²SCAN+rVV10 is typically 25 to 35% too narrow, by our tests."], "caution": "Some of these results are doubtful; see the notes after them.", "values": {"filled_shells": {"Rb 4p": {"electrons_per_atom": 6.0, "centre_eV": -8.34, "lower_mark_eV": -8.4, "upper_mark_eV": -8.3}, "Cl 3p": {"electrons_per_atom": 5.8, "centre_eV": -0.89, "lower_mark_eV": -1.7, "upper_mark_eV": -0.2}}, "shares_within_0.3_eV_of_the_valence_band_top_percent": {"Cl 3p": 98, "Ca 3d": 1, "the rest": 1}, "shares_within_0.3_eV_of_the_conduction_band_bottom_percent": {"Ca 3d": 2, "Cl 3p": 1, "the rest": 97}, "shares_of_the_highest_filled_state_percent": {"Cl 3p": 99, "the rest": 1}, "shares_of_the_lowest_empty_state_percent": {"the rest": 100}}, "structure": {"cell": {"a": 7.37, "c": 10.846}, "sites": [["Rb", "4b", 0, 0.5, 0.25], ["Ca", "4c", 0, 0, 0], ["Cl", "4a", 0, 0, 0.25], ["Cl", "8h", 0.1864, 0.6864, 0]], "relaxed_in": "r²SCAN+rVV10", "starting_structure": "a guess, made by putting other elements into another crystal's structure, and relaxing or resizing it with learned potentials"}, "ground_state": {"method": "r²SCAN+rVV10", "program": "our DFT code", "energy_above_hull_meV_per_atom": 0, "magnetic_order": "none"}, "notes_on_the_results": {"notes": ["The highest energy at which Rb 4p holds most of the states is −8.22 eV, and the next band begins 5.75 eV above that.", "The rest of the states lies in shells that aren't named, such as most elements' outer s, or in no orbital, as between the atoms. At the conduction-band bottom it is so large that the named shells are a poor description. Most metals' empty p shells aren't projected on, so their neighbours' counts and shares take in part of that weight."]}, "run_times": {"this_property": ["Our DFT code, r²SCAN+rVV10 single point with density of states, 2 runs (10 atoms, 5×5×5 k-mesh, 10×10×10 k-mesh for the density of states): 13 to 21 s each on 16 vCPUs (Intel Xeon).", "Of these, the runs added for the analysis of the shells (methods run: r²SCAN+rVV10) used 3.5 vCPU-minutes.", "Of these, the runs added for the analysis of the band edges (methods run: r²SCAN+rVV10) used 5.6 vCPU-minutes.", "A calculation may also rest on runs that weren't added for it."]}}